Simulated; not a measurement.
{"material": "P4/nmm PaAs₂(001) on I4/mmm Ba₂PbO₄(001)", "family": "metals on semiconductors and insulators", "design": {"substrate": "Ba2PbO4", "film": "PaAs2", "fit": 1}, "method": "One abrupt interface between two stoichiometric slabs in vacuum, at 0 K, with the film strained to the substrate. Indices are on the axes of each space group's standard setting. Each crystal was relaxed beforehand in r²SCAN+rVV10 in VASP. The learned potential PET-MAD ranked its faces and endings, and with D3 chose the arrangement, and but for magnetic metals and some other magnets set the film's thinning and inner displacements and each slab's far face, which DFT holds as they are. r²SCAN+rVV10 in our DFT code (PAW, 480 eV, dipole correction) relaxed up to 6 Å on each side of the interface, and the same atoms of each slab alone, for up to three pairs of endings. The values are those of the pair with the highest work of separation less the cost of its two cuts, which is the potential's less what the bare slabs gain in DFT. Band edges are those of the unstrained bulk crystals in HSE06, plus any spin–orbit shift from r²SCAN in VASP, lined up by the atoms' potentials in each slab's middle, and followed to the interface along any field there.", "check_against_measurements": {"summary": "The barriers were compared with published measurements on 249 pairs, whatever face was measured and with a pair's two barriers related by its measured gap, and were 0.45 eV off for electrons and 0.53 for holes (root mean square), with the largest misses on wide gaps. Their differences between two substrates under one metal beat predicting none, though for electrons only narrowly without the gaps of over 5 eV, but those between two metals on one substrate didn't: they were 0.44 eV off against 0.38, though 70% of those measured at 0.2 eV or more had the right sign. The works were compared with those of 62 pairs, mostly from liquid drops on ceramics or glass and then raised by 28% (the median by which the solid metals' calculated surface energies exceed their liquids' measured surface tensions), and were 0.76 J/m² too high on average, most of all on nitrides, SiC and diamond, and their differences were worse than predicting none (1.04 against 0.54 J/m²). The dipole is unchecked. Where two metals' barriers were calculated to differ by 0.65 eV or more, the measured difference was typically a third of that, so a ranking of metals is the calculation's, and may not hold in real contacts. The 25 electron barriers that were calculated at 0.6 eV or less, with 1.5 eV or more for holes, were 0.5 eV too low on average. About a fifth of the library was added after this comparison: most of its magnets, ordered alloys and semimetals, every crystal of over 24 atoms, and those with Pr, Nd or a noble gas. Eleven electron barriers with those metals, seven of them Cr's, were then 0.77 eV off, or 0.43 without Cr on BN, which was 2.2 eV too low. Three more were stopped unfinished.", "properties": {"electron barrier": {"bar": "missed, with an error in a change of substrate of 0.63 eV, against a bar of 0.40 and 1.31 for predicting no change", "least_change_taken_as_resolved": "0.65 eV"}, "hole barrier": {"bar": "missed, with an error in a change of substrate of 0.80 eV, against a bar of 0.40 and 1.71 for predicting no change", "least_change_taken_as_resolved": "0.8 eV"}}, "failed": {"a barrier's change between two metals on one substrate": "an error of 0.44 eV, against a bar of 0.40 and 0.38 for predicting no change", "work of separation": "an error in a change of 1.04 J/m², against a bar of 0.45 and 0.54 for predicting no change"}}, "known_limit": "Against measurements of liquid metals on crystals with a gap, this method's works of separation did worse than predicting no change. They are those of ideal, clean faces, and can be many times the measured ones, above all on diamond, SiC and nitrides. Our DFT code often warns that a k-mesh, which is shifted off Γ, lacks the crystal's symmetry. For 107 bulk crystals with that warning, the HSE06 gaps were within 0.1 eV of VASP's. Its effect on the slabs is untested.", "warnings": ["Nothing tests how far the two crystals would react in time, or whether this interface could be grown. Other faces, endings or oxygen contents can give very different values."], "caution": "Some of these results are doubtful; see the notes after them.", "substrate": {"formula": "Ba2PbO4", "space_group": "I4/mmm", "lattice_lengths_A": [4.31, 4.31, 13.245], "face": "(001)", "cells_in_the_ending": 1, "outer_planes_before_relaxing": "BaO, PbO₂ at 2.2 Å", "on_the_relaxed_bare_face": "each element's outermost atom lies at a depth of 0.0 Å for O, 0.2 Å for Ba and 2.1 Å for Pb", "hse06_gap_eV": 2.41, "r2scan_rvv10_gap_without_spin_orbit_coupling_eV": 1.74, "spin_orbit_coupling_included": true, "bare_ionisation_energy_eV": 4.82, "bare_electron_affinity_eV": 2.41}, "film": {"formula": "PaAs2", "space_group": "P4/nmm", "lattice_lengths_A": [3.998, 3.998, 8.139], "face": "(001)", "cells_in_the_ending": 1, "outer_planes_before_relaxing": "As, Pa at 0.7 Å, As₂ at 2.9 Å", "on_the_relaxed_bare_face": "each element's outermost atom lies at a depth of 0.0 Å for As and 0.9 Å for Pa", "note": "The lattice lengths are the unstrained crystal's, and the bare levels the strained film's.", "bare_work_function_eV": 4.58}, "fit": "5 cells of PaAs₂(001) on 4 of Ba₂PbO₄(001), with [2-10] along [010], in 74.3 Å² and 144 atoms; the film is strained by −3.6% and −3.6% in the plane and +3.2% along its normal", "values": {"electron_barrier_eV": 0.28, "hole_barrier_eV": 2.13, "work_of_separation_J_per_m2": 1.47, "shortest_distance_across_A": 1.9, "interface_dipole_eV": 1.89}, "standard_errors": {}, "definitions": {"electron_barrier_eV": "The substrate's conduction edge less the Fermi level.", "hole_barrier_eV": "The Fermi level less the substrate's valence edge.", "work_of_separation_J_per_m2": "The energy to part the interface into two relaxed slabs, with the film still strained.", "shortest_distance_across_A": "The shortest distance between an atom of the substrate and one of the film.", "interface_dipole_eV": "How far joining raises the film's levels against the substrate's, from where a common vacuum level puts them."}, "search": ["the learned potential PET-MAD, with D3's dispersion, relaxed 32 placings, and has a work of separation of 1.70 J/m² for this one", "Ba₂PbO₄ ends, before relaxing and in one cell of its face, in BaO, PbO₂ at 2.2 Å", "PaAs₂ ends, before relaxing and in one cell of its face, in As, Pa at 0.7 Å, As₂ at 2.9 Å"], "other_endings": [], "bonding": "shortest distance across 1.90 Å (Pa–O, the film's atom first); contacts within 1.17 times their covalent radii and 0.7 Å of both atoms' shortest: Pa–O 2.7 per nm² at 1.90–1.91 Å, As–Ba 8.1 per nm² at 3.23–3.74 Å, Pa–Ba 1.3 per nm² at 4.09 Å", "structure": {"cell_A": [[8.621, 0.0, 0.0], [0.0, 8.621, 0.0], [0.0, 0.0, 50.4]], "symbols": "O Ba Pb O O Ba O O Ba Pb O O Ba O O Ba Pb O O Ba O O Ba Pb O O Ba O O Ba Pb O O Ba O O Ba Pb O O Ba O O Ba Pb O O Ba O O Ba Pb O O Ba O O Ba Pb O O Ba O O Ba Pb O O Ba O O Ba Pb O O Ba O O Ba Pb O O Ba O As Pa As As Pa As As Pa As As Pa As As Pa As As Pa As As Pa As As Pa As As Pa As As Pa As As Pa As As Pa As As Pa As As Pa As As Pa As As Pa As As Pa As As Pa As As Pa As As Pa As", "substrate_atoms": 84, "positions_from_the_learned_potential_A": [[8.61, 0.0, 7.62], [2.15, 2.15, 7.84], [4.31, 4.31, 9.75], [2.15, 4.31, 9.74], [4.3, 2.16, 9.74], [2.15, 2.15, 11.67], [4.31, 4.32, 11.9], [2.16, 2.16, 14.2], [4.31, 4.31, 14.45], [2.16, 2.16, 16.36], [4.31, 2.16, 16.36], [2.16, 4.31, 16.36], [0.0, 0.0, 18.28], [2.16, 2.16, 18.53], [0.31, 8.55, 20.86], [2.19, 2.08, 21.04], [0.03, 8.59, 23.0], [2.21, 0.01, 23.45], [8.59, 2.19, 23.28], [2.38, 2.16, 25.04], [4.28, 4.23, 25.12], [8.61, 4.31, 7.62], [2.15, 6.46, 7.84], [4.31, 0.0, 9.75], [2.15, 8.62, 9.74], [4.3, 6.47, 9.74], [2.15, 6.46, 11.67], [4.31, 0.01, 11.9], [2.16, 6.47, 14.2], [4.31, 8.62, 14.45], [2.16, 6.47, 16.36], [4.31, 6.47, 16.36], [2.16, 8.62, 16.36], [0.0, 4.31, 18.28], [2.16, 6.47, 18.53], [8.62, 4.47, 20.83], [2.2, 6.49, 21.02], [0.01, 4.36, 22.95], [2.14, 4.3, 23.2], [0.03, 6.45, 23.69], [2.43, 6.41, 25.06], [4.66, 0.09, 25.12], [4.3, 0.0, 7.62], [6.46, 2.15, 7.84], [8.62, 4.31, 9.75], [6.46, 4.31, 9.74], [8.61, 2.16, 9.74], [6.46, 2.15, 11.67], [8.62, 4.32, 11.9], [6.47, 2.16, 14.2], [8.62, 4.31, 14.45], [6.47, 2.16, 16.36], [8.62, 2.16, 16.36], [6.47, 4.31, 16.36], [4.31, 0.0, 18.28], [6.47, 2.16, 18.53], [4.07, 8.56, 20.85], [6.46, 2.2, 21.07], [4.34, 0.01, 23.0], [6.47, 8.55, 22.66], [4.34, 2.16, 22.85], [6.36, 2.28, 25.03], [7.1, 4.52, 26.56], [4.3, 4.31, 7.62], [6.46, 6.46, 7.84], [8.62, 0.0, 9.75], [6.46, 8.62, 9.74], [8.61, 6.47, 9.74], [6.46, 6.46, 11.67], [8.62, 0.01, 11.9], [6.47, 6.47, 14.2], [8.62, 8.62, 14.45], [6.47, 6.47, 16.36], [8.62, 6.47, 16.36], [6.47, 8.62, 16.36], [4.31, 4.31, 18.28], [6.47, 6.47, 18.53], [4.3, 4.38, 20.83], [6.4, 6.41, 21.02], [4.29, 4.3, 22.98], [6.45, 4.36, 23.04], [4.24, 6.46, 23.09], [6.23, 6.45, 25.0], [0.13, 1.5, 26.51], [5.32, 8.21, 42.78], [7.91, 7.35, 41.94], [7.04, 0.44, 39.62], [6.18, 6.47, 39.62], [5.32, 8.21, 37.31], [7.91, 7.34, 36.54], [5.32, 8.21, 34.33], [7.91, 7.34, 33.56], [7.08, 0.47, 31.23], [6.24, 6.38, 31.24], [5.36, 8.13, 29.02], [7.93, 7.36, 27.99], [7.05, 4.76, 42.78], [1.01, 3.9, 41.94], [0.14, 5.62, 39.62], [7.9, 3.02, 39.62], [7.05, 4.76, 37.31], [1.01, 3.9, 36.54], [7.05, 4.76, 34.33], [1.01, 3.9, 33.56], [0.1, 5.56, 31.23], [7.9, 3.03, 31.16], [7.07, 4.7, 28.48], [1.24, 4.07, 27.96], [1.87, 6.48, 42.78], [4.46, 5.62, 41.94], [3.59, 7.34, 39.62], [2.73, 4.75, 39.62], [1.87, 6.48, 37.31], [4.46, 5.62, 36.54], [1.88, 6.48, 34.33], [4.46, 5.62, 33.56], [3.61, 7.34, 31.3], [2.73, 4.78, 31.29], [1.84, 6.57, 29.08], [4.36, 5.65, 28.1], [3.6, 3.04, 42.78], [6.18, 2.18, 41.94], [5.32, 3.89, 39.62], [4.45, 1.3, 39.62], [3.6, 3.03, 37.31], [6.19, 2.17, 36.54], [3.6, 3.03, 34.33], [6.18, 2.17, 33.56], [5.36, 3.9, 31.24], [4.45, 1.25, 31.29], [3.59, 3.04, 29.06], [6.03, 2.06, 28.26], [0.15, 1.31, 42.78], [2.73, 0.45, 41.94], [1.87, 2.17, 39.62], [1.0, 8.2, 39.62], [0.15, 1.31, 37.31], [2.74, 0.45, 36.54], [0.15, 1.31, 34.33], [2.74, 0.45, 33.56], [1.81, 2.15, 31.22], [0.95, 8.32, 31.24], [0.18, 1.4, 28.43], [2.85, 0.42, 28.08]], "relaxed_positions_A": [[8.61, 0.0, 7.62], [2.15, 2.15, 7.84], [4.31, 4.31, 9.75], [2.15, 4.31, 9.74], [4.3, 2.16, 9.74], [2.15, 2.15, 11.67], [4.31, 4.32, 11.9], [2.16, 2.16, 14.2], [4.31, 4.31, 14.45], [2.16, 2.16, 16.36], [4.31, 2.16, 16.36], [2.16, 4.31, 16.36], [0.0, 0.0, 18.28], [2.16, 2.16, 18.53], [0.31, 8.58, 20.92], [2.17, 2.02, 21.09], [-0.02, 8.6, 23.12], [2.27, -0.01, 23.4], [8.62, 2.27, 23.35], [2.37, 2.15, 25.01], [4.22, 4.24, 25.08], [8.61, 4.31, 7.62], [2.15, 6.46, 7.84], [4.31, 0.0, 9.75], [2.15, 8.62, 9.74], [4.3, 6.47, 9.74], [2.15, 6.46, 11.67], [4.31, 0.01, 11.9], [2.16, 6.47, 14.2], [4.31, 8.62, 14.45], [2.16, 6.47, 16.36], [4.31, 6.47, 16.36], [2.16, 8.62, 16.36], [0.0, 4.31, 18.28], [2.16, 6.47, 18.53], [8.52, 4.43, 20.8], [2.18, 6.56, 21.07], [0.01, 4.34, 22.92], [2.15, 4.3, 23.04], [0.05, 6.33, 23.66], [2.46, 6.41, 25.03], [4.76, 0.03, 25.1], [4.3, 0.0, 7.62], [6.46, 2.15, 7.84], [8.62, 4.31, 9.75], [6.46, 4.31, 9.74], [8.61, 2.16, 9.74], [6.46, 2.15, 11.67], [8.62, 4.32, 11.9], [6.47, 2.16, 14.2], [8.62, 4.31, 14.45], [6.47, 2.16, 16.36], [8.62, 2.16, 16.36], [6.47, 4.31, 16.36], [4.31, 0.0, 18.28], [6.47, 2.16, 18.53], [3.98, 8.58, 20.79], [6.47, 2.21, 21.08], [4.37, -0.01, 22.98], [6.42, 8.58, 22.5], [4.34, 2.15, 22.89], [6.34, 2.27, 25.05], [7.07, 4.52, 26.67], [4.3, 4.31, 7.62], [6.46, 6.46, 7.84], [8.62, 0.0, 9.75], [6.46, 8.62, 9.74], [8.61, 6.47, 9.74], [6.46, 6.46, 11.67], [8.62, 0.01, 11.9], [6.47, 6.47, 14.2], [8.62, 8.62, 14.45], [6.47, 6.47, 16.36], [8.62, 6.47, 16.36], [6.47, 8.62, 16.36], [4.31, 4.31, 18.28], [6.47, 6.47, 18.53], [4.42, 4.35, 20.79], [6.41, 6.39, 21.04], [4.3, 4.29, 22.94], [6.47, 4.34, 23.1], [4.28, 6.44, 23.02], [6.25, 6.41, 25.01], [0.1, 1.55, 26.58], [5.32, 8.24, 42.81], [7.91, 7.38, 41.97], [7.04, 0.47, 39.65], [6.18, 6.5, 39.65], [5.32, 8.23, 37.33], [7.91, 7.37, 36.57], [5.32, 8.24, 34.36], [7.91, 7.37, 33.59], [7.08, 0.49, 31.25], [6.22, 6.44, 31.25], [5.34, 8.17, 29.0], [7.93, 7.37, 28.0], [7.05, 4.79, 42.81], [1.01, 3.93, 41.97], [0.14, 5.65, 39.65], [7.9, 3.05, 39.65], [7.05, 4.79, 37.33], [1.01, 3.93, 36.57], [7.05, 4.79, 34.36], [1.01, 3.93, 33.59], [0.11, 5.62, 31.25], [7.92, 3.06, 31.21], [7.07, 4.74, 28.56], [1.23, 4.08, 28.0], [1.87, 6.51, 42.81], [4.46, 5.65, 41.97], [3.59, 7.37, 39.65], [2.73, 4.78, 39.65], [1.87, 6.51, 37.33], [4.46, 5.65, 36.57], [1.88, 6.51, 34.36], [4.46, 5.65, 33.59], [3.62, 7.39, 31.3], [2.73, 4.81, 31.29], [1.86, 6.58, 29.07], [4.37, 5.68, 28.12], [3.6, 3.07, 42.81], [6.18, 2.21, 41.97], [5.32, 3.92, 39.65], [4.45, 1.33, 39.65], [3.6, 3.06, 37.33], [6.19, 2.2, 36.57], [3.6, 3.06, 34.36], [6.18, 2.2, 33.59], [5.37, 3.95, 31.27], [4.46, 1.31, 31.29], [3.59, 3.07, 29.07], [6.02, 2.1, 28.26], [0.15, 1.34, 42.81], [2.73, 0.48, 41.97], [1.87, 2.2, 39.65], [1.0, 8.23, 39.65], [0.15, 1.34, 37.33], [2.74, 0.48, 36.57], [0.15, 1.34, 34.36], [2.74, 0.48, 33.59], [1.81, 2.18, 31.26], [0.97, 8.33, 31.26], [0.17, 1.4, 28.48], [2.84, 0.45, 28.09]], "largest_force_eV_per_A": 0.07}, "notes_on_the_results": {"warnings": ["The joined cell has rearranged, moving an atom of O in Ba₂PbO₄ by 2.2 Å, and another search could end elsewhere.", "The crystals have begun to react or mix, and the values include that. These atoms have lost at least half of their shortest bonds to their own crystal, and are bonded to the other: 2 O of Ba₂PbO₄ (from Pb to Pa)."]}, "run_times": ["structure search with the learned potential PET-MAD and D3 (144 atoms): 401 s on 16 vCPUs (AMD EPYC).", "r²SCAN+rVV10 potentials and edges of a bulk crystal in our DFT code (7 atoms): 9 s on 16 vCPUs (Intel Xeon).", "HSE06 band edges of a bulk crystal in our DFT code (7 atoms): 12 s on 16 vCPUs (Intel Xeon).", "r²SCAN+rVV10 relaxation of a slab in our DFT code, 3 runs (60 to 144 atoms): 192 to 4,020 s each on 16 vCPUs (AMD EPYC, Intel Xeon).", "r²SCAN+rVV10 single point of a slab in our DFT code, 2 runs (60 to 144 atoms): 413 to 5,203 s each on 16 vCPUs (AMD EPYC, Intel Xeon).", "r²SCAN+rVV10 relaxation of a slab in our DFT code (84 atoms): 88 s on 16 vCPUs (AMD EPYC).", "r²SCAN+rVV10 single point of a slab in our DFT code (84 atoms): 70 s on 16 vCPUs (AMD EPYC)."]}